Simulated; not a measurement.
{"formula": "Ba3SrBiO6", "space_group": "R-3", "property": "surface energy and band edges", "of": {"face": "(0 1 -1 2)", "terminations": ["half a plane of Ba, with O at 0.49 Å, O at 0.59 Å and 2 Bi at 0.73 Å beneath it as cut", "half a plane of Ba, with O at 0.46 Å, O at 0.57 Å and O at 1.08 Å beneath it as cut"]}, "method": {"name": "r²SCAN on a slab", "program": "dft"}, "notes": ["The cut leaves half of one plane on each side, and a face that ends in a whole plane can have very different values.", "The slab's two sides differ, so its energy and stress are their means, and any pair of numbers is in the order of the terminations.", "The slab is bare and stoichiometric. A learned potential (PET-OMat) chose its cut.", "The values leave out spin–orbit coupling."], "caution": "Some of these results are doubtful; see the notes after them.", "structure": {"cell": {"a": 10.605, "c": 12.554}, "sites": [["Ba", "18f", 0.0043, 0.3608, 0.2489], ["Sr", "6c", 0, 0, 0.2524], ["Bi", "3a", 0, 0, 0], ["Bi", "3b", 0, 0, 0.5], ["O", "18f", 0.0183, 0.1858, 0.3837], ["O", "18f", 0.0273, 0.8525, 0.899]], "relaxed_in": "r²SCAN", "starting_structure": "a guess, made by putting other elements into another crystal's structure, and relaxing or resizing it with learned potentials", "slab": {"atoms": 66, "thickness_A": 15.5, "surface_cell": {"a": 7.42, "b": 10.61, "gamma": 90.0}}}, "values": {"mean_surface_energy_J_per_m2": null, "ionisation_energy_eV": null, "electron_affinity_eV": null}, "ground_state": {"method": "r²SCAN", "program": "dft", "energy_above_hull_meV_per_atom": 7, "magnetic_order": "none"}, "notes_on_the_results": {"notes": ["As cut, the slab seems to have an electric field inside, from a polar cut or from charge that passes between its sides, and it wasn't relaxed. Another termination of this face needn't have one. Such a field tilts a slab's levels, and makes its energy depend on its thickness. So its figures are unreliable, and none is given as a value.", "The cut breaks 17.8 Ba–O (2.81 to 3.12 Å), 5.1 Bi–O (2.14 to 2.38 Å) and 2.5 Sr–O (2.50 to 2.57 Å) bonds per nm², for the two new faces together.", "The remaining notes are on the crystal's structure and ground state.", "At its size, the gap in r²SCAN is typically 20 to 40% too narrow, by our tests, and can be under half the real one."], "on_the_method": {"known_error": "None applies, since it gives no value."}}, "run_times": {"this_property": ["The learned potential PET-OMat, first guess at the structure, which DFT may not use (22 atoms): 7 s on 4 vCPUs (AMD EPYC).", "The learned potential PET-OMat, screening and relaxations of candidate slabs, 4 runs (at most 128 atoms): from 81 s (1 face) to 9.6 min (14 faces) on 16 vCPUs, summing to 16 min.", "r²SCAN relaxation in a fixed cell, 6 runs (cell with vacuum): from 46 s (66 atoms, 9 k-points, 8 steps) to 5.0 min (132 atoms, 6 k-points, 9 steps) on 16 vCPUs, summing to 13 min.", "r²SCAN single point, 22 runs: from 13 s (22 atoms, 84 k-points) to 6.9 min (66 atoms, 48 k-points, cell with vacuum) on 16 vCPUs, summing to 47 min.", "r²SCAN single point (22 atoms, 80 k-points): 62 s on 4 vCPUs (Intel Xeon).", "r²SCAN single point with band energies, 3 runs (bands at 17 k-points, cell with vacuum): from 98 s (66 atoms, 12 k-points) to 5.6 min (132 atoms, 8 k-points) on 16 vCPUs (Intel Xeon), summing to 9.5 min.", "r²SCAN single point with band energies (22 atoms, 54 k-points, bands at 1 k-point): 23 s on 4 vCPUs (Intel Xeon).", "HSE06 single point, 4 runs: from 54 s (22 atoms, 54 k-points) to 15 min (88 atoms, 6 k-points, cell with vacuum) on 16 vCPUs, summing to 23 min.", "Together these used 29 vCPU-hours.", "These runs were for 7 cuts of its faces together."]}}